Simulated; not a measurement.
{"series": "A film of polar (Pca2₁) Hf₀.₅Zr₀.₅O₂ (111), 6 cation planes thick, at the polar bulk's lattice, between two like electrodes, polarised upwards, with one O vacancy just under cation plane 3 (by its place in the cubic fluorite), on a site that is threefold in the bulk", "what_changes": "both electrodes", "about": "These values are gathered from the members' own records, and the series may have further members that aren't given here. A pair of members is compared in the methods that have both. The methods disagree on it if two put it in opposite orders, each by more than any stated margin, and it's otherwise too close to tell if one is within that margin. Signs are counted likewise. A percentage is null where the mean size is within the margin. Agreement between methods doesn't show that they're right.", "quantities": [{"quantity": "the energy to make the defect, in eV, against half of O₂", "methods_and_checks": ["Each is a shorted, periodic stack at 0 K, relaxed in r²SCAN+rVV10 in VASP from one domain, with interfaces that the learned potential PET-MAD proposed. The other methods are single points on that structure. The electrodes are strained onto the film, by amounts and in cells that can differ between members. An alloy is one ordered arrangement. A stack with an electrode of pure Fe, Co or Ni has collinear spin, and any other has no spin, even if it's magnetic. A defect can trade electrons with the electrodes, and a charged one is then a sheet of charge, which can cost more than a dilute one would. These energies have no measured values to be checked against. Faces of nearly the same energy can have very different barriers, and the search can miss a lower one. Between HfO₂, Hf₀.₅Zr₀.₅O₂ and ZrO₂ on one electrode, beyond the usual shift between those films, 30% of the barriers differed by over 0.25 eV (14% of their mean), and the worst by 2.5 eV, which can reverse the change on switching. So such a difference may come from the face that was found, and not from the film or electrode."], "members": [{"member": "Ir(111)", "note": "There is one in 45 Å², and the emptied site is 5.1 Å above the bottom cation plane. Its cell has 45 Å², with an electrode strained by up to 2%. It has doubts on a change in the film itself.", "r²SCAN+rVV10": 5.96, "PBEsol": 5.46, "LDA": 6.08, "RPBE": 4.59}, {"member": "Pt(111)", "note": "There is one in 45 Å², and the emptied site is 5.0 Å above the bottom cation plane. Its cell has 45 Å², with an electrode strained by up to 3%. It has doubts on a distorted electrode, large moves of the atoms near its defect and a change in the film itself.", "r²SCAN+rVV10": 4.23, "PBEsol": 3.78, "LDA": 4.12, "RPBE": 3.63}, {"member": "Rh(111)", "note": "There is one in 45 Å², and the emptied site is 4.7 Å above the bottom cation plane. Its cell has 45 Å², with an electrode strained by up to 3%. It has doubts on a distorted electrode, large moves of the atoms near its defect and a change in the film itself.", "r²SCAN+rVV10": 4.78, "PBEsol": 4.33, "LDA": 4.75, "RPBE": 3.88}, {"member": "Ru(0001)", "note": "There is one in 45 Å², and the emptied site is 4.8 Å above the bottom cation plane. Its cell has 45 Å², with an electrode strained by up to 3%. It has doubts on a change in the film itself.", "r²SCAN+rVV10": 6.53, "PBEsol": 5.98, "LDA": 6.46, "RPBE": 5.46}], "agreement": {"margin": 0.05, "all methods": {"on_each_member's_sign": {"agree": 4, "disagree": 0}, "on_each_pair's_order": {"agree": 6, "disagree": 0}}, "PBEsol against r²SCAN+rVV10": {"on_each_member's_sign": {"agree": 4, "disagree": 0}, "on_each_pair's_order": {"agree": 6, "disagree": 0}, "mean_difference": -0.488, "mean_absolute_difference_as_percent_of_the_mean_size": 9.1, "mean_absolute_difference_in_changes_between_members_as_percent_of_their_mean_size": 4.3}, "LDA against r²SCAN+rVV10": {"on_each_member's_sign": {"agree": 4, "disagree": 0}, "on_each_pair's_order": {"agree": 6, "disagree": 0}, "mean_difference": -0.0225, "mean_absolute_difference_as_percent_of_the_mean_size": 1.5, "mean_absolute_difference_in_changes_between_members_as_percent_of_their_mean_size": 9.0}, "RPBE against r²SCAN+rVV10": {"on_each_member's_sign": {"agree": 4, "disagree": 0}, "on_each_pair's_order": {"agree": 6, "disagree": 0}, "mean_difference": -0.985, "mean_absolute_difference_as_percent_of_the_mean_size": 18.3, "mean_absolute_difference_in_changes_between_members_as_percent_of_their_mean_size": 30.7}}}]}